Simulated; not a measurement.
{"material": "F-43m AlAs(110) on Pmmm KAuO₂(010)", "family": "junctions of semiconductors and insulators", "design": {"substrate": "KAuO2", "film": "AlAs", "fit": 1}, "method": "One abrupt interface between two stoichiometric slabs in vacuum, at 0 K, with the film strained to the substrate. Indices are on the axes of each space group's standard setting. Each crystal was relaxed beforehand in r²SCAN+rVV10 in VASP. The learned potential PET-MAD ranked its faces and endings, and with D3 chose the arrangement, and but for magnetic metals and some other magnets set the film's thinning and inner displacements and each slab's far face, which DFT holds as they are. r²SCAN+rVV10 in our DFT code (PAW, 480 eV, dipole correction) relaxed up to 6 Å on each side of the interface, and the same atoms of each slab alone, for up to three pairs of endings. The values are those of the pair with the highest work of separation less the cost of its two cuts, which is the potential's less what the bare slabs gain in DFT. Band edges are those of the unstrained bulk crystals in HSE06, plus any spin–orbit shift from r²SCAN in VASP, lined up by the atoms' potentials in each slab's middle, and followed to the interface along any field there.", "check_against_measurements": {"summary": "The valence offsets were compared with published measurements on 103 pairs, whatever face was measured, and the conduction offsets on 40, many of them derived from measured gaps. They were 0.91 and 0.93 eV off (root mean square). Half of the valence offsets were within 0.38 eV, but 19 missed by over 1 eV, and the worst by 3.9 eV. Sorted afterwards, those with a face that is said to be made neutral by a partly filled plane, or with a warning of a field, did no better than predicting no change, and those with a gap of over 6 eV were about 1.2 eV off. The work and the dipole are unchecked. About a fifth of the library was added after this comparison: most of its magnets, ordered alloys and semimetals, every crystal of over 24 atoms, and those with Pr, Nd or a noble gas.", "properties": {"valence offset": {"bar": "missed, with a mean error in a change of 0.92 eV, against a bar of 0.35 and 1.76 for predicting no change", "least_change_taken_as_resolved": "0.95 eV"}, "conduction offset": {"bar": "missed, with a mean error in a change of 0.70 eV, against a bar of 0.35 and 1.42 for predicting no change", "least_change_taken_as_resolved": "0.95 eV"}}}, "known_limit": "Our DFT code often warns that a k-mesh, which is shifted off Γ, lacks the crystal's symmetry. For 107 bulk crystals with that warning, the HSE06 gaps were within 0.1 eV of VASP's. Its effect on the slabs is untested.", "warnings": ["Nothing tests how far the two crystals would react in time, or whether this interface could be grown. Other faces, endings or oxygen contents can give very different values."], "caution": "Some of these results are doubtful; see the notes after them.", "substrate": {"formula": "KAuO2", "space_group": "Pmmm", "lattice_lengths_A": [3.025, 3.519, 5.806], "face": "(010)", "cells_in_the_ending": 2, "outer_planes_before_relaxing": "K, Au₂O₄ at 1.8 Å", "on_the_relaxed_bare_face": "each element's outermost atom lies at a depth of 0.0 Å for K, 1.5 Å for Au and 1.5 Å for O", "hse06_gap_eV": 2.9, "r2scan_rvv10_gap_without_spin_orbit_coupling_eV": 1.52, "spin_orbit_coupling_included": true, "bare_ionisation_energy_eV": 3.89, "bare_electron_affinity_eV": 0.99}, "film": {"formula": "AlAs", "space_group": "F-43m", "lattice_lengths_A": [5.667, 5.667, 5.667], "face": "(110)", "cells_in_the_ending": 1, "outer_planes_before_relaxing": "AlAs, AlAs at 2.0 Å", "on_the_relaxed_bare_face": "each element's outermost atom lies at a depth of 0.0 Å for As and 0.7 Å for Al", "note": "The lattice lengths are the unstrained crystal's, and the bare levels the strained film's.", "hse06_gap_eV": 1.98, "r2scan_rvv10_gap_without_spin_orbit_coupling_eV": 1.76, "spin_orbit_coupling_included": true, "bare_ionisation_energy_eV": 5.81, "bare_electron_affinity_eV": 3.83}, "fit": "3 cells of AlAs(110) on 4 of KAuO₂(010), with [001] along [001], in 70.3 Å² and 166 atoms; the film is strained by +2.5% and +0.7% in the plane and −0.9% along its normal", "values": {"valence_offset_eV": -0.71, "conduction_offset_eV": -1.63, "work_of_separation_J_per_m2": 0.24, "shortest_distance_across_A": 3.28, "interface_dipole_eV": 1.2, "alignment": "staggered (type II), with the lower conduction edge in AlAs and the higher valence edge in KAuO₂"}, "standard_errors": {}, "definitions": {"valence_offset_eV": "The film's valence edge less the substrate's.", "conduction_offset_eV": "The film's conduction edge less the substrate's.", "work_of_separation_J_per_m2": "The energy to part the interface into two relaxed slabs, with the film still strained.", "shortest_distance_across_A": "The shortest distance between an atom of the substrate and one of the film.", "interface_dipole_eV": "How far joining raises the film's levels against the substrate's, from where a common vacuum level puts them."}, "search": ["the learned potential PET-MAD, with D3's dispersion, relaxed 32 placings, and has a work of separation of 0.35 J/m² for this one", "KAuO₂(010) is made neutral by a partly filled outer plane, and ends, before relaxing and in 2 cells of its face, in K, Au₂O₄ at 1.8 Å", "AlAs ends, before relaxing and in one cell of its face, in AlAs, AlAs at 2.0 Å"], "other_endings": [], "bonding": "shortest distance across 3.28 Å (As–K, the film's atom first); contacts within 1.17 times their covalent radii and 0.7 Å of both atoms' shortest: As–K 2.8 per nm² at 3.28–3.44 Å, Al–K 1.4 per nm² at 3.66 Å", "structure": {"cell_A": [[0.0, 5.806, 0.0], [-12.1, 0.0, 0.0], [0.0, 0.0, 56.0]], "symbols": "K Au O O Au O O K K Au O O Au O O K K Au O O Au O O K K Au O O Au O O K K Au O O Au O O K K Au O O Au O O K K Au O O Au O O K K Au O O Au O O K K Au O O Au O O K K Au O O Au O O K K Au O O Au O O K K Au O O Au O O K K Au O O Au O O K K Au O O Au O O K Al As Al As Al As Al As Al As Al As Al As Al As Al As Al As Al As Al As Al As Al As Al As Al As Al As Al As Al As Al As Al As Al As Al As Al As Al As Al As Al As", "substrate_atoms": 112, "positions_from_the_learned_potential_A": [[-12.09, 5.8, 6.82], [-12.1, 2.9, 8.39], [-1.5, 1.58, 8.35], [-1.51, 4.22, 8.35], [-3.02, 2.9, 8.33], [-4.54, 1.58, 8.34], [-4.54, 4.23, 8.34], [-12.1, 0.0, 10.18], [-3.02, 0.0, 9.99], [-12.1, 2.9, 11.88], [-1.51, 1.58, 11.88], [-1.51, 4.23, 11.87], [-3.02, 2.9, 11.88], [-4.54, 1.58, 11.88], [-4.54, 4.23, 11.88], [0.0, 0.0, 13.63], [-3.02, 0.0, 13.63], [0.0, 2.9, 15.39], [-1.51, 1.57, 15.39], [-1.51, 4.24, 15.39], [-3.02, 2.9, 15.39], [-4.54, 1.57, 15.39], [-4.54, 4.24, 15.39], [0.0, 0.0, 17.15], [-3.02, 0.0, 17.15], [0.0, 2.9, 18.9], [-1.51, 1.57, 18.9], [-1.51, 4.24, 18.9], [-3.02, 2.9, 18.9], [-4.54, 1.57, 18.9], [-4.54, 4.24, 18.9], [0.0, 0.0, 20.66], [-3.02, 0.0, 20.66], [0.0, 2.9, 22.42], [-1.51, 1.57, 22.42], [-1.51, 4.24, 22.42], [-3.02, 2.9, 22.42], [-4.54, 1.57, 22.42], [-4.54, 4.24, 22.42], [0.0, 0.0, 24.18], [-3.02, 0.0, 24.18], [-0.0, 2.91, 25.92], [-1.51, 1.58, 25.9], [-1.52, 4.23, 25.93], [-3.03, 2.91, 25.93], [-4.54, 1.58, 25.92], [-4.54, 4.23, 25.94], [-12.1, 0.01, 27.84], [-3.03, 0.01, 27.64], [-0.0, 2.93, 29.45], [-1.52, 1.61, 29.35], [-1.52, 4.25, 29.48], [-3.03, 2.93, 29.4], [-4.53, 1.61, 29.4], [-4.53, 4.24, 29.53], [-3.01, 0.04, 30.99], [-6.04, 5.8, 6.82], [-6.05, 2.9, 8.39], [-7.55, 1.58, 8.35], [-7.56, 4.22, 8.35], [-9.07, 2.9, 8.33], [-10.59, 1.58, 8.34], [-10.59, 4.23, 8.34], [-6.05, 0.0, 10.18], [-9.07, 0.0, 9.99], [-6.05, 2.9, 11.88], [-7.56, 1.58, 11.88], [-7.56, 4.23, 11.87], [-9.07, 2.9, 11.88], [-10.59, 1.58, 11.88], [-10.59, 4.23, 11.88], [-6.05, 0.0, 13.63], [-9.07, 0.0, 13.63], [-6.05, 2.9, 15.39], [-7.56, 1.57, 15.39], [-7.56, 4.24, 15.39], [-9.07, 2.9, 15.39], [-10.59, 1.57, 15.39], [-10.59, 4.24, 15.39], [-6.05, 0.0, 17.15], [-9.07, 0.0, 17.15], [-6.05, 2.9, 18.9], [-7.56, 1.57, 18.9], [-7.56, 4.24, 18.9], [-9.07, 2.9, 18.9], [-10.59, 1.57, 18.9], [-10.59, 4.24, 18.9], [-6.05, 0.0, 20.66], [-9.07, 0.0, 20.66], [-6.05, 2.9, 22.42], [-7.56, 1.57, 22.42], [-7.56, 4.24, 22.42], [-9.07, 2.9, 22.42], [-10.59, 1.57, 22.42], [-10.59, 4.24, 22.42], [-6.05, 0.0, 24.18], [-9.07, 0.0, 24.18], [-6.05, 2.91, 25.93], [-7.56, 1.58, 25.91], [-7.56, 4.23, 25.93], [-9.08, 2.91, 25.92], [-10.59, 1.58, 25.89], [-10.59, 4.23, 25.93], [-6.05, 0.01, 27.87], [-9.08, 0.02, 27.64], [-6.06, 2.93, 29.47], [-7.58, 1.63, 29.35], [-7.57, 4.26, 29.5], [-9.08, 2.95, 29.38], [-10.58, 1.63, 29.33], [-10.59, 4.26, 29.48], [-9.08, 0.12, 31.0], [-0.45, 3.65, 48.51], [-2.46, 2.48, 49.18], [-2.46, 1.18, 47.09], [-0.44, 5.55, 47.0], [-0.44, 4.06, 45.01], [-2.46, 2.6, 45.04], [-2.46, 1.17, 43.04], [-0.44, 5.53, 43.04], [-0.44, 4.07, 41.06], [-2.46, 2.63, 41.06], [-2.46, 1.17, 39.07], [-0.44, 5.53, 39.07], [-0.44, 4.06, 37.11], [-2.46, 2.62, 37.07], [-2.46, 1.2, 35.04], [-0.44, 5.56, 35.11], [-0.42, 3.67, 33.61], [-2.47, 2.56, 32.97], [-4.48, 3.65, 48.51], [-6.5, 2.48, 49.18], [-6.49, 1.18, 47.09], [-4.48, 5.55, 47.0], [-4.47, 4.06, 45.01], [-6.49, 2.6, 45.04], [-6.49, 1.17, 43.04], [-4.48, 5.53, 43.04], [-4.48, 4.07, 41.06], [-6.49, 2.63, 41.06], [-6.49, 1.17, 39.07], [-4.48, 5.53, 39.07], [-4.47, 4.06, 37.11], [-6.49, 2.61, 37.07], [-6.49, 1.18, 35.04], [-4.48, 5.55, 35.11], [-4.53, 3.63, 33.65], [-6.5, 2.45, 32.92], [-8.51, 3.65, 48.51], [-10.53, 2.48, 49.18], [-10.52, 1.18, 47.09], [-8.51, 5.55, 47.0], [-8.51, 4.06, 45.01], [-10.52, 2.6, 45.04], [-10.53, 1.17, 43.04], [-8.51, 5.53, 43.04], [-8.51, 4.07, 41.06], [-10.53, 2.63, 41.06], [-10.53, 1.17, 39.07], [-8.51, 5.53, 39.07], [-8.51, 4.06, 37.12], [-10.52, 2.62, 37.08], [-10.52, 1.19, 35.05], [-8.51, 5.54, 35.11], [-8.48, 3.59, 33.7], [-10.51, 2.51, 32.96]], "relaxed_positions_A": [[-12.09, 5.8, 6.82], [-12.1, 2.9, 8.39], [-1.5, 1.58, 8.35], [-1.51, 4.22, 8.35], [-3.02, 2.9, 8.33], [-4.54, 1.58, 8.34], [-4.54, 4.23, 8.34], [-12.1, 0.0, 10.18], [-3.02, 0.0, 9.99], [-12.1, 2.9, 11.88], [-1.51, 1.58, 11.88], [-1.51, 4.23, 11.87], [-3.02, 2.9, 11.88], [-4.54, 1.58, 11.88], [-4.54, 4.23, 11.88], [0.0, 0.0, 13.63], [-3.02, 0.0, 13.63], [0.0, 2.9, 15.39], [-1.51, 1.57, 15.39], [-1.51, 4.24, 15.39], [-3.02, 2.9, 15.39], [-4.54, 1.57, 15.39], [-4.54, 4.24, 15.39], [0.0, 0.0, 17.15], [-3.02, 0.0, 17.15], [0.0, 2.9, 18.9], [-1.51, 1.57, 18.9], [-1.51, 4.24, 18.9], [-3.02, 2.9, 18.9], [-4.54, 1.57, 18.9], [-4.54, 4.24, 18.9], [0.0, 0.0, 20.66], [-3.02, 0.0, 20.66], [0.0, 2.9, 22.42], [-1.51, 1.57, 22.42], [-1.51, 4.24, 22.42], [-3.02, 2.9, 22.42], [-4.54, 1.57, 22.42], [-4.54, 4.24, 22.42], [0.0, 0.0, 24.18], [-3.02, 0.0, 24.18], [-0.0, 2.91, 25.93], [-1.51, 1.58, 25.91], [-1.51, 4.24, 25.95], [-3.03, 2.91, 25.94], [-4.54, 1.58, 25.93], [-4.54, 4.24, 25.96], [-12.1, 0.01, 27.81], [-3.02, 0.02, 27.61], [0.0, 2.94, 29.44], [-1.52, 1.63, 29.36], [-1.51, 4.26, 29.51], [-3.02, 2.94, 29.41], [-4.53, 1.62, 29.39], [-4.54, 4.25, 29.55], [-3.01, 0.06, 30.9], [-6.04, 5.8, 6.82], [-6.05, 2.9, 8.39], [-7.55, 1.58, 8.35], [-7.56, 4.22, 8.35], [-9.07, 2.9, 8.33], [-10.59, 1.58, 8.34], [-10.59, 4.23, 8.34], [-6.05, 0.0, 10.18], [-9.07, 0.0, 9.99], [-6.05, 2.9, 11.88], [-7.56, 1.58, 11.88], [-7.56, 4.23, 11.87], [-9.07, 2.9, 11.88], [-10.59, 1.58, 11.88], [-10.59, 4.23, 11.88], [-6.05, 0.0, 13.63], [-9.07, 0.0, 13.63], [-6.05, 2.9, 15.39], [-7.56, 1.57, 15.39], [-7.56, 4.24, 15.39], [-9.07, 2.9, 15.39], [-10.59, 1.57, 15.39], [-10.59, 4.24, 15.39], [-6.05, 0.0, 17.15], [-9.07, 0.0, 17.15], [-6.05, 2.9, 18.9], [-7.56, 1.57, 18.9], [-7.56, 4.24, 18.9], [-9.07, 2.9, 18.9], [-10.59, 1.57, 18.9], [-10.59, 4.24, 18.9], [-6.05, 0.0, 20.66], [-9.07, 0.0, 20.66], [-6.05, 2.9, 22.42], [-7.56, 1.57, 22.42], [-7.56, 4.24, 22.42], [-9.07, 2.9, 22.42], [-10.59, 1.57, 22.42], [-10.59, 4.24, 22.42], [-6.05, 0.0, 24.18], [-9.07, 0.0, 24.18], [-6.05, 2.91, 25.94], [-7.56, 1.58, 25.92], [-7.56, 4.24, 25.95], [-9.08, 2.91, 25.93], [-10.59, 1.58, 25.91], [-10.59, 4.24, 25.94], [-6.05, 0.01, 27.84], [-9.08, 0.02, 27.61], [-6.05, 2.94, 29.46], [-7.58, 1.63, 29.37], [-7.56, 4.26, 29.52], [-9.08, 2.96, 29.4], [-10.58, 1.63, 29.35], [-10.59, 4.27, 29.49], [-9.09, 0.11, 30.92], [-0.45, 3.64, 48.52], [-2.46, 2.48, 49.19], [-2.46, 1.18, 47.11], [-0.44, 5.54, 47.01], [-0.44, 4.05, 45.02], [-2.46, 2.6, 45.05], [-2.46, 1.16, 43.05], [-0.44, 5.53, 43.05], [-0.44, 4.06, 41.07], [-2.46, 2.62, 41.07], [-2.46, 1.16, 39.08], [-0.44, 5.53, 39.08], [-0.44, 4.06, 37.11], [-2.46, 2.61, 37.09], [-2.46, 1.2, 35.04], [-0.44, 5.56, 35.11], [-0.42, 3.67, 33.58], [-2.47, 2.54, 32.97], [-4.48, 3.64, 48.52], [-6.5, 2.48, 49.19], [-6.49, 1.18, 47.11], [-4.48, 5.54, 47.01], [-4.47, 4.05, 45.02], [-6.49, 2.6, 45.05], [-6.49, 1.16, 43.05], [-4.48, 5.53, 43.05], [-4.48, 4.06, 41.07], [-6.49, 2.62, 41.07], [-6.49, 1.16, 39.08], [-4.48, 5.53, 39.08], [-4.48, 4.06, 37.11], [-6.49, 2.6, 37.09], [-6.5, 1.18, 35.04], [-4.48, 5.54, 35.11], [-4.53, 3.62, 33.62], [-6.5, 2.42, 32.91], [-8.51, 3.64, 48.52], [-10.53, 2.48, 49.19], [-10.52, 1.18, 47.11], [-8.51, 5.54, 47.01], [-8.51, 4.05, 45.02], [-10.52, 2.6, 45.05], [-10.53, 1.16, 43.05], [-8.51, 5.53, 43.05], [-8.51, 4.06, 41.07], [-10.53, 2.62, 41.07], [-10.53, 1.16, 39.08], [-8.51, 5.53, 39.08], [-8.51, 4.06, 37.11], [-10.53, 2.61, 37.09], [-10.53, 1.19, 35.04], [-8.51, 5.54, 35.11], [-8.48, 3.57, 33.67], [-10.52, 2.49, 32.94]], "largest_force_eV_per_A": 0.015}, "notes_on_the_results": {"warnings": ["KAuO₂'s bare levels, and so the dipole, are those of its partly filled plane, and may be far from a real surface's. So may the line-up, where the crystals hardly bond."]}, "run_times": ["structure search with the learned potential PET-MAD and D3 (166 atoms): 400 s on 16 vCPUs (AMD EPYC).", "r²SCAN+rVV10 potentials and edges of a bulk crystal in our DFT code, 2 runs (2 to 4 atoms): 4 to 5 s each on 16 vCPUs (AMD EPYC).", "HSE06 band edges of a bulk crystal in our DFT code, 2 runs (2 to 4 atoms): 6 to 8 s each on 16 vCPUs (AMD EPYC, Intel Xeon).", "r²SCAN+rVV10 relaxation of a slab in our DFT code, 3 runs (54 to 166 atoms): 78 to 847 s each on 16 vCPUs (Intel Xeon).", "r²SCAN+rVV10 single point of a slab in our DFT code, 3 runs (54 to 166 atoms): 36 to 281 s each on 16 vCPUs (Intel Xeon)."]}